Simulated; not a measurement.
{"property": "local vibrational modes of a defect", "host": "monoclinic HfO₂", "formula": "HfO2", "defect": "Si on a site of Hf paired with Sn on a site of Hf", "symbol": "Si_Hf–Sn_Hf", "charge": "0", "space_group_of_the_host": "P2_1/c", "series": ["Local modes of Si on a site of Hf paired with another defect, in monoclinic HfO₂", "Local modes of Si_Hf–Sn_Hf in monoclinic HfO₂, by charge", "Local modes of Si_Hf–Sn_Hf(0) across hosts"], "method": "Every value is calculated by DFT, and not measured, in the plane-wave PAW program VASP 6.6.1, and is in the meta-GGA r²SCAN unless it's under another method's name. The cell has 96 sites, on the lattice of r²SCAN in our DFT code, with one mean-value k-point, a cutoff of 500 eV and the PAW files Hf_sv_GW, O_GW_new, Si and Sn_d. Each run began with a rough one in PBEsol. The form and spin that it starts from were the lowest at this charge in HSE06, in a search of many sites, shapes and spins in our DFT code, on an earlier build, in which this charge is stable for some Fermi levels. That leaves out states whose carrier spreads into the host's bands. Such a search misses a lower form in about 4% of cases. r²SCAN relaxed that start, and moved the light atom (Si#1) by ±0.02 Å along three axes. The other force constants began as the perfect supercell's in r²SCAN, with guessed springs for new bonds. Those that a local mode needs were then calculated, by further moves along it, until at least 95% of it lay along calculated moves. That analysis is by our own code. To compare methods, the screened hybrid HSE06 and the GGAs PBEsol and RPBE were each set to relax the defect in that cell, and to move it there along the highest of those modes, up to three (only the highest of a degenerate set), allowing for a small change in their shape. All keep that one lattice. Each method's own would change its values. There is no dispersion term, spin–orbit coupling, temperature or zero-point expansion of the lattice.", "lab_check": "For modes of heavier atoms, r²SCAN passed a check against 45 measured lines in semiconductors, with none in an oxide. It found no mode for one. Its harmonic values of the rest were 2.0% off on average and 9% at worst, and its changes between defects in one host were 8% off, with the right sign in 269 of the 270 that were over 3%. HSE06 was about 2% off, and PBEsol and RPBE 3 to 4% too low. Over both H and heavier atoms, 45 isotope shifts were 4.6% off. Most of the measured lines were read in abstracts, reviews and tables, and no mode in a gap of the host's bands was among them.", "known_error": "In 95 defects in oxides, nitrides and other crystals with wide gaps, a cell of about twice this size changed local modes by 0.5% on average and 2.6% at most, but for one that relaxed otherwise. A 2×2×2 k-mesh changed those of about 120 defects by 0.2% on average and 3% at most. Harder PAW files at 950 eV changed 115 defects' modes by 0.5% on average and 7% at most. Moving every atom changed three defects' by at most 0.2%. A mode near a band's edge can count as local in one cell and not in another, and one can be missed if it's weakly localised, above all in a gap, or if it lies mostly on a displaced neighbour. Under 1,000 cm⁻¹ HSE06's values, which come from its forces, are now and then rough. ", "definitions": "A local mode here lies outside the perfect crystal's phonon bands (over 1% above their top, or in a gap and 2.5% clear of them), and has at least 30% of its kinetic energy on the light atoms and their neighbours. The defect's other atoms may have modes of their own, which are given apart, and only where they were calculated and lie over 2% above the bands. The point group is that of the atoms within about 3 Å of the defect, to 0.05 Å. Modes that it makes degenerate are given as one, at their mean, since the cell's shape and its k-points can split them, and can lower the point group too. Wavenumbers are harmonic unless they're called anharmonic, and are for each element's commonest isotope. Whether a mode shows in infrared absorption or Raman scattering isn't calculated. A light atom's force constants and own wavenumbers are with every other atom held, along its three principal axes, and aren't lines of a spectrum. Its quartiles are those of the wavenumbers among which its kinetic energy along that axis is shared once all atoms move. Inside the host's bands these are rough, since they rest mostly on the perfect crystal's force constants, and are no sharp lines. A small v is a vacancy.", "structure_in_r²SCAN": {"shape": "One Si lies 0.64 Å from a 7-fold site of Hf, with 4 O at 1.65 to 1.68 Å. One Sn lies on a 7-fold site of Hf, with 6 O at 2.00 to 2.14 Å. Those two atoms are 3.17 Å apart.", "point_group": "C1", "atoms_Å": {"Si#1": "0.000 0.000 0.000", "O#2": "0.677 1.092 -1.033", "O#3": "0.431 0.455 1.550", "O#4": "1.082 -1.280 -0.035", "O#5": "-1.616 0.420 0.214", "Sn#6": "-0.752 1.937 2.393"}, "largest_force_left_eV/Å": 0.008}, "electrons_in_r²SCAN": {"net_spin_μB": 0, "least_gap_within_one_spin_at_the_k_point_eV": 4.56, "energies_of_other_net_spins_above_it_unrelaxed_eV": {"2 μB": 4.62}}, "top_of_the_host's_phonon_bands_in_r²SCAN": "820 cm⁻¹, from the force constants of a perfect cell of 144 sites. Those lack the long-range field of the longest longitudinal optical waves, which may lie higher, or in a gap. Without that field a gap among the optical bands can also close, and a mode in it then isn't listed.", "local_modes": [{"r²SCAN_wavenumber_cm⁻¹": 886, "degeneracy": 1, "lies": "8% above the host's phonon bands", "motion": "It mainly stretches O#2–Si#1.", "shares_of_its_kinetic_energy": {"O#2": 0.57, "Si#1": 0.29, "O#3": 0.03}, "moves_for_a_longest_of_1": {"Si#1": "-0.18 -0.25 0.44", "O#2": "0.39 0.66 -0.65", "O#3": "-0.05 -0.08 -0.21", "O#4": "0.04 -0.04 0.00", "O#5": "0.05 0.01 -0.02"}, "changes_of_bonds_with_those_moves": {"Si#1–O#2": 1.51, "Si#1–O#3": -0.52, "Si#1–O#5": -0.22}, "isotopes_in_r²SCAN": [{"change": "³⁰Si in place of ²⁸Si at Si#1", "wavenumber_cm⁻¹": 877, "shift_cm⁻¹": -8.2}, {"change": "¹⁸O in place of ¹⁶O at O#2", "no_value": "It then mixes with other modes, or no longer counts as local."}], "by_method_cm⁻¹": {"r²SCAN": 886, "HSE06": 898, "PBEsol": 846, "RPBE": 826, "r²SCAN on a shifted 2×2×2 k-mesh": 886}, "methods'_range_as_%_of_their_mean": 8.4}, {"r²SCAN_wavenumber_cm⁻¹": 859, "degeneracy": 1, "lies": "5% above the host's phonon bands, but so near them that the longest longitudinal optical waves, which the cell lacks, may reach it", "shares_of_its_kinetic_energy": {"O#3": 0.34, "O#4": 0.27, "Si#1": 0.24, "O#2": 0.04}, "moves_for_a_longest_of_1": {"Si#1": "-0.53 0.19 -0.28", "O#2": "0.15 0.22 -0.19", "O#3": "0.14 0.39 0.91", "O#4": "0.53 -0.72 -0.10", "O#5": "0.20 -0.05 0.01"}, "changes_of_bonds_with_those_moves": {"Si#1–O#2": 0.25, "Si#1–O#3": 1.33, "Si#1–O#4": 1.37, "Si#1–O#5": -0.73}, "isotopes_in_r²SCAN": [{"change": "³⁰Si in place of ²⁸Si at Si#1", "wavenumber_cm⁻¹": 853, "shift_cm⁻¹": -6.0}], "by_method_cm⁻¹": {"r²SCAN": 859, "HSE06": 874, "PBEsol": 824, "RPBE": 820, "r²SCAN on a shifted 2×2×2 k-mesh": 859}, "methods'_range_as_%_of_their_mean": 6.4}, {"r²SCAN_wavenumber_cm⁻¹": 842, "degeneracy": 1, "lies": "3% above the host's phonon bands, but so near them that the longest longitudinal optical waves, which the cell lacks, may reach it", "shares_of_its_kinetic_energy": {"Si#1": 0.28, "O#3": 0.27, "O#5": 0.18, "O#4": 0.06, "O#2": 0.05}, "moves_for_a_longest_of_1": {"Si#1": "0.43 -0.56 -0.32", "O#2": "0.14 0.31 -0.28", "O#3": "0.16 0.40 0.90", "O#4": "-0.28 0.40 0.06", "O#5": "-0.80 0.25 -0.03"}, "changes_of_bonds_with_those_moves": {"Si#1–O#2": 0.44, "Si#1–O#3": 1.32, "Si#1–O#4": -1.2, "Si#1–O#5": 1.41}, "isotopes_in_r²SCAN": [{"change": "³⁰Si in place of ²⁸Si at Si#1", "wavenumber_cm⁻¹": 834, "shift_cm⁻¹": -8.3}], "by_method_cm⁻¹": {"r²SCAN": 842, "HSE06": 858, "PBEsol": 807, "RPBE": 798, "r²SCAN on a shifted 2×2×2 k-mesh": 843}, "methods'_range_as_%_of_their_mean": 7.3}], "light_atoms_in_r²SCAN": [{"atom": "Si#1", "neighbours_Å": {"O#2": 1.649, "O#3": 1.672, "O#4": 1.676, "O#5": 1.684}, "principal_axes": [{"axis": "0.83 -0.55 0.10", "force_constant_eV/Å²": 42.2, "own_wavenumber_cm⁻¹": 640, "quartiles_cm⁻¹": [380, 610, 840]}, {"axis": "0.29 0.27 -0.92", "force_constant_eV/Å²": 38.6, "own_wavenumber_cm⁻¹": 612, "quartiles_cm⁻¹": [330, 510, 890]}, {"axis": "-0.48 -0.79 -0.39", "force_constant_eV/Å²": 26.3, "own_wavenumber_cm⁻¹": 506, "quartiles_cm⁻¹": [220, 380, 710]}]}], "bonds_by_method_Å": {"mean from Si#1 to O#2, O#3, O#4 and O#5": {"r²SCAN": 1.67, "HSE06": 1.663, "PBEsol": 1.687, "RPBE": 1.698, "r²SCAN on a shifted 2×2×2 k-mesh": 1.67}}, "host_crystal": {"primitive_cell_Å": ["5.1136 0.0000 -0.0068", "0.0000 5.1816 0.0000", "-0.8647 0.0000 5.2237"], "supercell_matrices": {"96 sites": [[0, 0, -2], [2, 0, 1], [-1, -2, 0]]}}, "run_times": ["r²SCAN relaxation, force constants and local modes, in VASP, in the small cell (96 atoms): 3,286 s on 16 vCPUs (AMD EPYC).", "HSE06 relaxation and displacements, in VASP, in the small cell (96 atoms): 4,993 s on 32 vCPUs (Intel Xeon).", "PBEsol relaxation and displacements, in VASP, in the small cell (96 atoms): 1,432 s on 16 vCPUs (AMD EPYC).", "RPBE relaxation and displacements, in VASP, in the small cell (96 atoms): 1,139 s on 16 vCPUs (Intel Xeon).", "r²SCAN relaxation and displacements, in VASP, in the small cell, on a 2×2×2 k-mesh (96 atoms): 1,550 s on 32 vCPUs (Intel Xeon).", "r²SCAN single point at another spin, in VASP, in the small cell (96 atoms): 197 s on 32 vCPUs (Intel Xeon)."]}